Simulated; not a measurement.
{"formula": "CsBaAs3", "space_group": "C2/m", "property": "effective masses", "method": {"name": "r²SCAN+rVV10 without spin–orbit coupling or phonons, as the bare bands' conductivity masses, averaged over each edge's carriers at 300 K", "program": "The DFT code and BoltzTraP2 26.3.1", "known_error": "We have no test on bands as narrow as its holes', whose masses depend strongly on the functional, and whose real carriers often hop as small polarons, while in our tests the electrons' masses of 12 semiconductors were 8% off HSE06's."}, "notes": ["A carrier's mass is the harmonic mean over directions.", "The distance to the next band is the least at one k-point, among the states within 0.1 eV of the edge.", "Coordinates of k are in the reciprocal axes of the conventional cell."], "caution": "The crystal's structure or ground state is in some doubt; see the notes after the results.", "values": {"electron_mass_mₑ": 0.78, "electron_masses_by_direction_mₑ": {"along b": 0.31, "at 12° from the normal to the ab plane": 2.6, "at 12° from a": 3.6}, "electron_density_of_states_mass_mₑ": 2.6, "effective_density_of_conduction_states_at_300_K_per_cm3": 1e+20, "conduction_bottom_at": "near k = (0.08, 0, −0.25)", "distance_to_the_next_conduction_band_eV": 0.34, "hole_mass_mₑ": 3.3, "hole_masses_by_direction_mₑ": {"at 9° from [10−1]": 1.7, "along b": 5.7, "at 8° from [101]": 6.6}, "hole_density_of_states_mass_mₑ": 4.9, "effective_density_of_valence_states_at_300_K_per_cm3": 2.8e+20, "valence_top_at": "near k = (0, 0.73, 0.5)", "distance_to_the_next_valence_band_eV": 0.8}, "structure": {"cell": {"a": 9.641, "b": 8.702, "c": 9.529, "beta": 119.44}, "sites": [["Cs", "4g", 0, 0.2344, 0], ["Ba", "4i", 0.2609, 0, 0.4857], ["As", "4i", 0.1899, 0, 0.7833], ["As", "8j", 0.0403, 0.2347, 0.6458]], "relaxed_in": "r²SCAN+rVV10", "starting_structure": "a guess, made by putting other elements into another crystal's structure, and relaxing or resizing it with learned potentials"}, "ground_state": {"method": "r²SCAN+rVV10", "program": "dft", "energy_above_hull_meV_per_atom": 16, "magnetic_order": "none"}, "notes_on_the_results": {"notes": ["The remaining notes are on the crystal's structure and ground state.", "At its size, the gap in r²SCAN+rVV10 is typically 20 to 40% too narrow, by our tests, and can be under half the real one."]}, "run_times": {"this_property": ["r²SCAN+rVV10 single point with band energies, 6 runs (10 atoms, 72 k-points): from 12 s (bands at 55 k-points) to 30 s (bands at 320 k-points) on 16 vCPUs (AMD EPYC), summing to 2.4 min.", "r²SCAN+rVV10 single point with band energies (10 atoms, 72 k-points, bands at 1 k-point): 13 s on 4 vCPUs (AMD EPYC).", "BoltzTraP2, band interpolation and Boltzmann transport (10 atoms, 3 bands, 814 irreducible k-points): 21 s on 4 vCPUs (AMD EPYC).", "Together these used 41 vCPU-minutes."]}}